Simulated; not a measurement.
{"property": "nucleation of a metal on a surface: a small cluster, flat against heaped", "metal": "Mn", "atoms": 5, "substrate": "monolayer 1T-HfS₂", "series": ["Mn clusters on monolayer 1T-HfS₂, by the number of atoms", "Clusters of 5 atoms on monolayer 1T-HfS₂, by the metal", "Clusters of 5 Mn atoms, by the substrate"], "slab": "It's one free-standing layer. Its cell has 48 atoms.", "method": "Plane-wave PAW DFT, with a dipole correction, a 2×2 k-mesh and 0.03 eV of Gaussian smearing, from which the energies are extrapolated to none. r²SCAN+rVV10 (cutoff 510 eV) chose the structures. PBEsol (420 eV) and rev-vdW-DF2 (420 eV) relaxed those again wherever they give a value, with no wider search. Each of these has its own lattice constant. In the DFT code each final energy had a search for lower electronic states with collinear spins, which doesn't try every magnetic order. There is no spin–orbit, zero-point or thermal term, and no vibrations were calculated. The free atom is in each method's lowest state, which needn't be the real atom's.", "search": "The learned potentials PET-MAD-S v1.6.0 and PET-OMat-S v1.0.0 (with D3) and a third one relaxed 470 random, grown and altered starts, and any that split or came within 4.3 Å of its periodic image was dropped. r²SCAN+rVV10 at 450 eV on a 1×1 k-mesh shifted off Γ began to relax 23 of their low structures, and went on with 9, of which 4 had the full settings. A potential also chose some of the relaxations' steps, but every structure here ends on DFT's own forces (at most 0.06 eV/Å, or 0.08 in the other relaxed methods).", "definitions": "A cluster is heaped if an atom sits on top of others, or stands over 1.2 Å above one and clearly further from the slab, so an upright one counts. Any other is called flat, and can be tilted, puckered or even three-dimensional. Either may be a saddle. One under which a bond of the slab has parted counts apart, as reacted. Reactions, alloying and defects weren't searched for. But for their difference, the energies are of the lower of flat and heaped, and a positive binding is a gain.", "known_errors": "This method missed our own marks against measurements. In r²SCAN+rVV10, dimers' binding on metals had a median error of 47% (0.09 eV; always guessing the measured median gives 34%), too strong in 6 of 14, with the right sign in 10 of 11 changes over 0.1 eV. Lone atoms' binding, nearly all on metals, had a median error of 26% (0.53 eV; always guessing the measured median gives 15%), too strong in 21 of 26, with the right sign in 48 of 62 changes over 0.1 eV. Whether the flat cluster of six is the lower gave the observed wetting in 50 of 59 pairs, and wrongly said 'wets' in 9 and 'does not wet' in 0, while guessing that metals alone are wetted gets 50. No nitride, silica or passivated face was among these. A search of twice the effort from another seed, on 25 random pairs of this sort, ended over 0.1 eV lower for 8 of 129 structures and as much higher for 1 (by at most 1.2 eV, or 11% of that one's binding against free atoms). It found 6 forms that the first hadn't, and missed 3. With a denser mesh (and a metal one layer thicker) or a wider sheet, the binding per atom of 12 clusters of four against free atoms moved by at most 0.09 eV (2%). Heaped less flat moved by at most 0.11 eV (10% of its mean size), but for one case whose new search missed the lowest heap, by 2.0 eV.", "doubts": ["Some of these results are doubtful; see the notes after them."], "note": "Its flat form's atoms differ in height by 1.8 Å, so that form isn't a level layer.", "energies_eV": {"heaped less flat, for the whole cluster (positive if flat is lower)": {"r²SCAN+rVV10": -0.28, "PBEsol": -0.11}, "binding per atom, against lone adatoms": {"r²SCAN+rVV10": -0.13}, "binding of the last atom, against a lone adatom": {"r²SCAN+rVV10": 0.15}, "binding per atom, against free atoms": {"r²SCAN+rVV10": 2.27, "PBEsol": 3.08, "rev-vdW-DF2": 2.44}, "binding against two clusters, of 3 and 2 atoms": {"r²SCAN+rVV10": 0.72, "PBEsol": -0.1, "rev-vdW-DF2": 0.13}}, "agreement_on_the_sign": {"heaped less flat, for the whole cluster (positive if flat is lower)": "all 2 methods agree", "binding per atom, against lone adatoms": "all 3 methods agree"}, "changes_of_form": ["In rev-vdW-DF2 the heaped cluster became flat."], "structures_in_r²SCAN+rVV10": {"surface_cell_ang": [[14.53, 0.0], [7.27, 12.59]], "flat": {"shape": "three-dimensional", "raised_atoms": 0, "distances_between_neighbours_ang": [2.55, 2.58, 2.64, 2.65, 2.73, 2.74, 2.83], "each_atom's_nearest_in_the_slab_ang": ["S 2.37, S 2.43, S 2.46", "S 2.27, S 2.35, S 2.37", "S 2.72", "S 2.40, S 2.41", "S 2.34, S 2.35"], "heights_over_the_clean_slab's_highest_atom_but_H_ang": [1.24, 0.91, 2.69, 1.53, 1.35], "largest_move_of_a_slab_atom_but_H_ang": 0.22, "bader_charge_e": 2.62, "atoms'_Hirshfeld_moments_muB": [4.2, -3.5, -4.6, -4.3, 3.7], "moment_of_the_cell_muB": -4.0, "work_function_eV": 4.13, "binding_within_the_cluster_lifted_off_and_frozen_eV": 4.75, "binding_of_that_frozen_cluster_to_the_slab_eV": 6.3, "distance_to_its_periodic_image_ang": 10.2, "atoms_from_its_middle_ang": ["Mn 1.05 2.13 -0.31", "Mn 1.09 -2.15 -0.63", "Mn 0.60 -0.15 1.15", "Mn -1.46 1.40 -0.01", "Mn -1.28 -1.23 -0.19"], "nearest_slab_atoms_ang": ["S 2.93 -3.21 -1.43", "S -2.73 0.03 -1.53", "S -0.89 -3.22 -1.37", "S 1.06 0.03 -1.53", "S 2.82 3.12 -1.53", "S -0.82 3.14 -1.54", "Hf -0.75 -1.09 -2.99", "Hf 1.04 1.98 -3.17", "Hf 1.02 -4.15 -2.91", "Hf 2.82 -1.12 -3.00"]}, "heaped": {"shape": "three-dimensional", "raised_atoms": 1, "distances_between_neighbours_ang": [2.62, 2.62, 2.68, 2.69, 2.69, 2.95], "each_atom's_nearest_in_the_slab_ang": ["S 2.43, S 2.43, S 2.45", "S 2.34, S 2.42, S 2.49", "S 2.34, S 2.43, S 2.49", "S 2.47, S 2.47", "S 3.01"], "heights_over_the_clean_slab's_highest_atom_but_H_ang": [1.27, 1.2, 1.21, 1.69, 2.95], "largest_move_of_a_slab_atom_but_H_ang": 0.18, "bader_charge_e": 2.88, "atoms'_Hirshfeld_moments_muB": [4.5, 4.2, 4.2, -4.5, -4.5], "moment_of_the_cell_muB": 3.8, "work_function_eV": 4.16, "binding_within_the_cluster_lifted_off_and_frozen_eV": 4.76, "binding_of_that_frozen_cluster_to_the_slab_eV": 6.57, "distance_to_its_periodic_image_ang": 10.7, "atoms_from_its_middle_ang": ["Mn 0.00 -2.56 -0.39", "Mn 1.85 0.41 -0.46", "Mn -1.85 0.41 -0.45", "Mn 0.00 2.20 0.03", "Mn 0.00 -0.46 1.28"], "nearest_slab_atoms_ang": ["S 3.65 -0.55 -1.61", "S -3.65 -0.55 -1.61", "S 0.00 -0.51 -1.73", "S 1.80 -3.67 -1.60", "S -1.80 -3.67 -1.61", "S 1.79 2.61 -1.62", "S -1.79 2.61 -1.62", "Hf 1.78 -1.57 -3.17", "Hf 0.00 1.50 -3.26", "Hf -1.78 -1.57 -3.18"]}}, "lone_adatom": {"binding_against_the_free_atom_eV": {"r²SCAN+rVV10": 2.4}, "in_r²SCAN+rVV10": {"each_atom's_nearest_in_the_slab_ang": ["S 2.27, S 2.27, S 2.32"], "heights_over_the_clean_slab's_highest_atom_but_H_ang": [0.8], "largest_move_of_a_slab_atom_but_H_ang": 0.11, "bader_charge_e": 0.98, "atoms'_Hirshfeld_moments_muB": [3.9], "moment_of_the_cell_muB": 3.0, "work_function_eV": 4.78}}, "free_atom's_unpaired_electrons": {"r²SCAN+rVV10": 5.0, "PBEsol": 5.0, "rev-vdW-DF2": 5.0, "HSE06+D3(BJ)": 5.0}, "clean_slab_in_r²SCAN+rVV10": {"band_edges_from_the_vacuum_on_a_3x3_mesh_through_Gamma_eV": [-6.71, -5.08]}, "other_runs": "Those of the lone adatom, the clean slab and the other references are in this pair's record of two atoms, and each smaller cluster's in its own.", "notes_on_the_results": {"doubts": ["The program questioned the state or energy of the lone adatom in HSE06+D3(BJ) (excitonic_instability), the flat cluster of 4 in HSE06+D3(BJ) (dispersion_reference_change, excitonic_instability) and the heaped cluster of 4 in HSE06+D3(BJ) (excitonic_instability)."]}, "run_times": ["relaxations with a learned potential, and not DFT, 5 runs (53 atoms): 1 to 20 s each on one shared H100.", "search for a cluster's structures on the learned potential PET-MAD-S v1.6.0 (53 atoms): 257 s on 8 vCPUs (Intel Xeon).", "search for a cluster's structures on the learned potential PET-OMat-S v1.0.0 (53 atoms): 199 s on 8 vCPUs (AMD EPYC).", "r²SCAN+rVV10 points of a first look at a cluster, in the DFT code, 9 runs (53 atoms): 13 to 18 s each on one H100.", "r²SCAN+rVV10 points of a first look at a cluster (first steps chosen on PET-MAD-S v1.6.0, corrected to them), in the DFT code, 7 runs (53 atoms): 22 to 27 s each on one H100.", "r²SCAN+rVV10 points of a first look at a cluster (first steps chosen on PET-OMat-S v1.0.0, corrected to them), in the DFT code, 7 runs (53 atoms): 20 to 22 s each on one H100.", "r²SCAN+rVV10 points that relax a cluster (first steps chosen on PET-OMat-S v1.0.0, corrected to them), in the DFT code, 4 runs (53 atoms): 31 to 46 s each on one H100.", "r²SCAN+rVV10 points that relax a cluster, in the DFT code, 4 runs (53 atoms): 19 to 28 s each on one H100.", "r²SCAN+rVV10 points that relax a cluster (first steps chosen on PET-MAD-S v1.6.0, corrected to them), in the DFT code (53 atoms): 29 s on one H100.", "r²SCAN+rVV10 points that relax a cluster, with the search for lower states, in the DFT code, 2 runs (53 atoms): 43 to 47 s each on one H100.", "r²SCAN+rVV10 points that relax a cluster, with the search for lower states (first steps chosen on PET-OMat-S v1.0.0, corrected to them), in the DFT code, 2 runs (53 atoms): 59 to 75 s each on one H100.", "PBEsol points that relax a cluster, with the search for lower states, in the DFT code (53 atoms): 47 s on one H100.", "rev-vdW-DF2 points that relax a cluster, with the search for lower states, in the DFT code (53 atoms): 66 s on one H100.", "r²SCAN+rVV10 single points of a cluster lifted off its slab, with the search for lower states, in the DFT code, 2 runs (5 atoms): 17 to 25 s each on one H100.", "PBEsol points that relax a cluster, with the search for lower states (first steps chosen on PET-OMat-S v1.0.0, corrected to them), in the DFT code (53 atoms): 86 s on one H100.", "rev-vdW-DF2 points that relax a cluster, with the search for lower states (first steps chosen on PET-OMat-S v1.0.0, corrected to them), in the DFT code (53 atoms): 68 s on one H100."]}